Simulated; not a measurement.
{"series": "Ordered monolayers: R = pentafluorophenyl; bare anatase TiO₂(101); 3.45 molecules per nm²", "what_changes": "the head", "about": "These values are gathered from the members' own records, and the series may have further members that aren't given here. A pair of members is compared in the methods that have both. The methods disagree on it if two put it in opposite orders, each by more than any stated margin, and it's otherwise too close to tell if one is within that margin. Signs are counted likewise. A percentage is null where the mean size is within the margin. Agreement between methods doesn't show that they're right.", "quantities": [{"quantity": "the energy of the equation, per molecule, in eV", "methods_and_checks": ["Plane-wave PAW DFT in VASP 6.6.1, at 0 K with no vibrations. rev-vdW-DF2 relaxed the structures, and r²SCAN+rVV10, optB88-vdW and BEEF-vdW are single points on those. These calculations missed our marks against measured monolayers, as their changes of work function are off by 69 to 87%, mostly too negative, and their energies are unchecked. A second, harder search of 55 random layers found a packing over 0.1 eV lower for 3 of them, by up to 0.3 eV (16%). It moved their changes of work function, which depend strongly on the packing, by about 0.14 eV (12%) on average, and by up to 1.6 eV."], "members": [{"member": "R–COOH → RCOO* + H*", "rev-vdW-DF2": -1.71, "r²SCAN+rVV10": -1.99, "optB88-vdW": -2.03, "BEEF-vdW": -1.31}, {"member": "R–SH → RS* + H*", "rev-vdW-DF2": -0.94, "r²SCAN+rVV10": -1.2, "optB88-vdW": -1.21, "BEEF-vdW": -0.56}], "agreement": {"margin": 0.1, "all methods": {"on_each_member's_sign": {"agree": 2, "disagree": 0}, "on_each_pair's_order": {"agree": 1, "disagree": 0}}, "r²SCAN+rVV10 against rev-vdW-DF2": {"on_each_member's_sign": {"agree": 2, "disagree": 0}, "on_each_pair's_order": {"agree": 1, "disagree": 0}, "mean_difference": -0.27, "mean_absolute_difference_as_percent_of_the_mean_size": 20.4, "mean_absolute_difference_in_changes_between_members_as_percent_of_their_mean_size": 2.6}, "optB88-vdW against rev-vdW-DF2": {"on_each_member's_sign": {"agree": 2, "disagree": 0}, "on_each_pair's_order": {"agree": 1, "disagree": 0}, "mean_difference": -0.295, "mean_absolute_difference_as_percent_of_the_mean_size": 22.3, "mean_absolute_difference_in_changes_between_members_as_percent_of_their_mean_size": 6.5}, "BEEF-vdW against rev-vdW-DF2": {"on_each_member's_sign": {"agree": 2, "disagree": 0}, "on_each_pair's_order": {"agree": 1, "disagree": 0}, "mean_difference": 0.39, "mean_absolute_difference_as_percent_of_the_mean_size": 29.4, "mean_absolute_difference_in_changes_between_members_as_percent_of_their_mean_size": 2.6}}}, {"quantity": "the change of work function, in eV", "methods_and_checks": ["Plane-wave PAW DFT in VASP 6.6.1, at 0 K with no vibrations. rev-vdW-DF2 relaxed the structures, and r²SCAN+rVV10, optB88-vdW and BEEF-vdW are single points on those. These calculations missed our marks against measured monolayers, as their changes of work function are off by 69 to 87%, mostly too negative, and their energies are unchecked. A second, harder search of 55 random layers found a packing over 0.1 eV lower for 3 of them, by up to 0.3 eV (16%). It moved their changes of work function, which depend strongly on the packing, by about 0.14 eV (12%) on average, and by up to 1.6 eV."], "members": [{"member": "R–COOH → RCOO* + H*", "rev-vdW-DF2": -0.01, "r²SCAN+rVV10": 0.0, "optB88-vdW": 0.0, "BEEF-vdW": 0.1}, {"member": "R–SH → RS* + H*", "rev-vdW-DF2": 0.81, "r²SCAN+rVV10": 0.9, "optB88-vdW": 0.82, "BEEF-vdW": 0.91}], "agreement": {"margin": 0.3, "all methods": {"on_each_member's_sign": {"agree": 1, "disagree": 0, "too_close_to_tell": 1}, "on_each_pair's_order": {"agree": 1, "disagree": 0}}, "r²SCAN+rVV10 against rev-vdW-DF2": {"on_each_member's_sign": {"agree": 1, "disagree": 0, "too_close_to_tell": 1}, "on_each_pair's_order": {"agree": 1, "disagree": 0}, "mean_difference": 0.05, "mean_absolute_difference_as_percent_of_the_mean_size": 12.2, "mean_absolute_difference_in_changes_between_members_as_percent_of_their_mean_size": 9.8}, "optB88-vdW against rev-vdW-DF2": {"on_each_member's_sign": {"agree": 1, "disagree": 0, "too_close_to_tell": 1}, "on_each_pair's_order": {"agree": 1, "disagree": 0}, "mean_difference": 0.01, "mean_absolute_difference_as_percent_of_the_mean_size": 2.4, "mean_absolute_difference_in_changes_between_members_as_percent_of_their_mean_size": 0.0}, "BEEF-vdW against rev-vdW-DF2": {"on_each_member's_sign": {"agree": 1, "disagree": 0, "too_close_to_tell": 1}, "on_each_pair's_order": {"agree": 1, "disagree": 0}, "mean_difference": 0.105, "mean_absolute_difference_as_percent_of_the_mean_size": 25.6, "mean_absolute_difference_in_changes_between_members_as_percent_of_their_mean_size": 1.2}}}]}